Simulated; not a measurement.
{"subject": "Diffusion of the Si interstitial along the (211) twin boundary of MoSi2 (C11b)", "series": ["Interstitials diffusing along the (211) twin boundary of MoSi2 (C11b), in which the moving element changes", "Diffusion of the Si interstitial along grain boundaries of MoSi2 (C11b), in which the boundary changes"], "method": "Plane-wave PAW r²SCAN, at a cutoff of 450 eV, with no spin–orbit coupling, zero-point energy, tunnelling or entropy. The periodic cell has 162 sites and one defect, 8.4 Å from its images. Its size is fixed, as are the atoms at its second boundary, 12.9 Å away. The perfect crystal's cell has 81 sites, and meshes that are about as dense. The perfect crystal's lowest form was also relaxed in r²SCAN in a cell of 432 sites. That changes its lowest energy by -0.67 eV in r²SCAN, -0.54 eV in PBEsol and -0.50 eV in RPBE, and the segregation energies count from there. The perfect crystal's barriers are still the smaller cell's. A learned potential proposed the defect's forms and the hops between them, some of several atoms at once, within about 4.5 Å of the boundary. An optimiser of ours then relaxed on r²SCAN's forces the forms that might be lowest, and the forms and saddles of the lowest routes, aiming at 0.03 eV/Å, on 4 k-points and with a Gaussian smearing of 0.25 eV. Those runs had no spin. Each relaxed hop was traced from end to end, in steps that move no atom by more than about 1 Å, so a short one may have no points but its ends and its top. No frequencies were calculated. Each energy is a single point on 27 k-points, with a search for lower electronic states, extrapolated from a smearing of 0.15 eV. There the program solves a few k-points and interpolates to the rest, and the search's trials take a coarser mesh. The other methods are such single points on r²SCAN's deciding structures, on 27 k-points, scaled to their own volume of MoSi2: PBEsol (300 eV, lengths × 0.9978) and RPBE (300 eV, lengths × 1.0101). Lengths, charges and moments are r²SCAN's. A route is a chain of hops that carries the defect on without end, at least partly along the named direction, and its migration barrier is its highest point over that defect's lowest form. Forms with Si on the other element's site, beside an extra atom of that, were sought too, and a barrier counts from one if it's lowest. Hops to them weren't sought systematically, though any that turned up count, and that atom wasn't followed away. The clean boundary has the crystal's composition, and a strongly bound defect may mean that a real one doesn't. Each migration barrier counts from the lowest state in its own cell, so where the boundary binds the mover it can have a higher one than the crystal and still carry more.", "known_errors": "In random cases without a gap, a second search, twice as hard and on another potential, changed the easiest direction's value by 0.03 eV on average (2% of the mean value), and by over 0.1 eV in 4 of 32, and the other direction's by 0.02 eV on average (1% of the mean value), and by over 0.1 eV in 3 of 32. In tests, mostly of metals' grain boundaries, a new search in a cell of about twice the area changed the easiest direction's value by 0.15 eV on average (8% of the mean value), and by over 0.1 eV in 7 of 12, and the other direction's by 0.13 eV on average (6% of the mean value), and by over 0.1 eV in 3 of 11. One ordered boundary or interface at 0 K isn't a real one, which is more disordered and has many routes. In MoSi2 and WSi2 a defect's energy can converge slowly with the cell's size. So a weak binding's sign may differ at a lower coverage. ", "lab_check": "Too few measurements could be compared to pass or fail our migration barriers in conducting compounds. The mean error of r²SCAN was 1.56 eV for 3 loosely measured activation energies of guests in films of TiN (205% of their size, with all of ours too high). Such measurements disagree widely, and a film may have open gaps between its grains.", "clean_boundary": {"method": "r²SCAN", "crystal": "C11b", "disorientation_deg": 42.11, "energy_J_m2": 1.551, "excess_volume_A": 0.22, "work_of_separation_J_m2": 3.24, "roomiest_hole_radius_A": 2.23, "roomiest_hole_radius_in_the_bulk_A": 1.73, "repeat_in_coincidence_cells": 1, "found_by": "A search of 886 trials on interatomic potentials, ranked by the learned PET-MAD, varied the grains' slide, the boundary's number of atoms and its repeat, at the crystal's composition. r²SCAN relaxed the lowest candidates, and this is the lowest of those that ended soundly, or the simplest that ties with it."}, "in_the_perfect_crystal": [{"defect": "the Si interstitial", "searched": {"PET-MAD": {"starts": 91, "forms": 2, "paths": 93}, "r²SCAN": {"forms": 1, "paths": 1, "further_tops_looked_at": 4}}, "forms": [{"form": "A", "atoms_between_sites": ["Si"], "Si_atom_farthest_off_a_site": {"neighbours_A": {"Si": [2.18, 2.18, 2.18, 2.18], "Mo": [2.52, 2.53, 2.53, 2.53]}, "next_atom_beyond_those_A": 3.62, "Voronoi_volume_A3": 10.6, "from_the_nearest_Si_site_A": 1.73}, "host_atoms_well_off_their_sites": 1, "over_the_lowest_form_eV": {"r²SCAN": 0.0}}], "main_hops": [{"hop": 1, "between_forms": ["A", "A"], "atoms_that_move_A": [["Si", 1.35], ["Si", 1.35]], "Si_at_the_top": {"neighbours_A": {"Si": [2.23, 2.23, 2.25, 2.33], "Mo": [2.41, 2.41, 2.52]}, "next_atom_beyond_those_A": 3.04, "Voronoi_volume_A3": 11.7}, "top_over_its_two_ends_eV": {"r²SCAN": [0.42, 0.42]}, "top_over_the_lowest_form_eV": {"r²SCAN": 0.42}}], "lowest_route_in_any_direction": {"hops_in_a_repeat": 1, "repeat_A": 3.2, "highest_hop": 1, "migration_barrier_eV": {"r²SCAN": 0.42, "PBEsol": 0.41, "RPBE": 0.38}}}], "at_the_boundary": [{"defect": "the Si interstitial", "searched": {"PET-MAD": {"starts": 241, "forms": 11, "paths": 66}, "r²SCAN": {"forms": 5, "paths": 2, "further_tops_looked_at": 1}}, "forms": [{"form": "A", "atoms_between_sites": ["Si", "Si"], "Si_atom_farthest_off_a_site": {"height_A": 1.07, "neighbours_A": {"Si": [2.13, 2.4, 2.49, 2.64, 2.7, 2.79], "Mo": [2.35, 2.47, 2.71, 2.86]}, "next_atom_beyond_those_A": 3.21, "Voronoi_volume_A3": 12.2, "from_the_nearest_Si_site_A": 1.1, "Bader_charge_e": 0.34}, "host_atoms_well_off_their_sites": 2, "over_the_lowest_form_eV": {"r²SCAN": 0.0}}, {"form": "B", "atoms_between_sites": ["Si"], "Si_atom_farthest_off_a_site": {"height_A": 0.0, "neighbours_A": {"Si": [2.23, 2.23, 2.25, 2.41, 2.41], "Mo": [2.48, 2.61, 2.61, 2.87, 2.87]}, "next_atom_beyond_those_A": 3.21, "Voronoi_volume_A3": 11.4, "from_the_nearest_Si_site_A": 1.96}, "host_atoms_well_off_their_sites": 1, "over_the_lowest_form_eV": {"r²SCAN": 0.58}}, {"form": "C", "atoms_between_sites": ["Si", "Si", "Si", "Si"], "Si_atom_farthest_off_a_site": {"height_A": 1.39, "neighbours_A": {"Si": [2.3, 2.35, 2.35, 2.38], "Mo": [2.42, 2.56, 2.68, 2.87]}, "next_atom_beyond_those_A": 3.04, "Voronoi_volume_A3": 12.9, "from_the_nearest_Si_site_A": 1.49, "Bader_charge_e": -0.11}, "host_atoms_well_off_their_sites": 3, "over_the_lowest_form_eV": {"r²SCAN": 0.61}}, {"form": "D", "atoms_between_sites": ["Si", "Si"], "Si_atom_farthest_off_a_site": {"height_A": 4.59, "neighbours_A": {"Si": [2.18, 2.19, 2.21, 2.24], "Mo": [2.47, 2.48, 2.48, 2.61]}, "next_atom_beyond_those_A": 3.5, "Voronoi_volume_A3": 10.8, "from_the_nearest_Si_site_A": 1.6}, "host_atoms_well_off_their_sites": 1, "over_the_lowest_form_eV": {"r²SCAN": 3.08}}, {"form": "E", "atoms_between_sites": ["Si"], "Si_atom_farthest_off_a_site": {"height_A": 3.95, "neighbours_A": {"Si": [2.17, 2.19, 2.19, 2.19], "Mo": [2.48, 2.5, 2.51, 2.55]}, "next_atom_beyond_those_A": 3.59, "Voronoi_volume_A3": 10.6, "from_the_nearest_Si_site_A": 1.67}, "host_atoms_well_off_their_sites": 1, "over_the_lowest_form_eV": {"r²SCAN": 3.22}}], "main_hops": [{"hop": 1, "between_forms": ["A", "C"], "atoms_that_move_A": [["Si", 0.98], ["Si", 0.96], ["Si", 0.84]], "Si_at_the_top": {"height_A": 0.72, "neighbours_A": {"Si": [2.26, 2.34, 2.38], "Mo": [2.33, 2.58, 2.63]}, "next_atom_beyond_those_A": 2.94, "Voronoi_volume_A3": 14.1, "Bader_charge_e": -0.09}, "top": "Its higher end, as no barrier was found between the two.", "top_over_its_two_ends_eV": {"r²SCAN": [0.61, 0.0]}, "top_over_the_lowest_form_eV": {"r²SCAN": 0.61}}, {"hop": 2, "between_forms": ["C", "A"], "atoms_that_move_A": [["Si", 1.81], ["Si", 1.55]], "Si_at_the_top": {"height_A": 0.77, "neighbours_A": {"Si": [2.14, 2.33, 2.63], "Mo": [2.32, 2.41, 2.64]}, "next_atom_beyond_those_A": 2.92, "Voronoi_volume_A3": 13.5}, "top_over_its_two_ends_eV": {"r²SCAN": [0.29, 0.9]}, "top_over_the_lowest_form_eV": {"r²SCAN": 0.9}}], "lowest_route_along_[1-20]": {"hops_in_a_repeat": 2, "repeat_A": {"[1-20]": 2.15, "[21-5]": 3.97}, "highest_hop": 2, "migration_barrier_eV": {"r²SCAN": 0.9, "PBEsol": 0.95, "RPBE": 0.87}}, "lowest_route_along_[21-5]": {"hops_in_a_repeat": 2, "repeat_A": {"[1-20]": 2.15, "[21-5]": 3.97}, "highest_hop": 2, "migration_barrier_eV": {"r²SCAN": 0.9, "PBEsol": 0.95, "RPBE": 0.87}}}], "result": {"in the perfect crystal": {"migration_barrier_eV": {"r²SCAN": 0.42, "PBEsol": 0.41, "RPBE": 0.38}}, "along [1-20]": {"migration_barrier_eV": {"r²SCAN": 0.9, "PBEsol": 0.95, "RPBE": 0.87}}, "along [21-5]": {"migration_barrier_eV": {"r²SCAN": 0.9, "PBEsol": 0.95, "RPBE": 0.87}}, "segregation_energy_eV_negative_if_bound": {"r²SCAN": -3.3, "PBEsol": -3.44, "RPBE": -3.28}, "easiest_top_over_the_lowest_state_in_the_perfect_crystal_eV": {"r²SCAN": -2.4, "PBEsol": -2.49, "RPBE": -2.41}, "easiest_direction_less_the_perfect_crystal_eV": {"r²SCAN": 0.48, "PBEsol": 0.54, "RPBE": 0.48}, "agreement": "The methods agree on the sign. In r²SCAN, PBEsol and RPBE the migration barrier is higher along the boundary. They span 0.06 eV, or 11% of the largest.", "with_the_segregation_energy_counted": {"about": "That difference plus the segregation energy is the change in the activation energy of the flux that this defect carries, while it's dilute and in equilibrium with the perfect crystal. A strongly bound one soon fills its sites, and then gains less. Another defect may carry more.", "easiest_direction_less_the_perfect_crystal_eV": {"r²SCAN": -2.82, "PBEsol": -2.9, "RPBE": -2.79}, "agreement": "The methods agree on the sign. In r²SCAN, PBEsol and RPBE that flux has a lower activation energy along the boundary. They span 0.11 eV, or 4% of the largest."}, "log10_rates": {"about": "The common logarithm of (kT/h) exp(−E/kT), per second, with that migration barrier as E. The prefactor is assumed, and entropies and correlation are left out, so it may be off by a few powers of ten. It's for a defect that is already there.", "at_100_C": {"easiest direction": {"r²SCAN": 0.7, "PBEsol": 0.1, "RPBE": 1.1, "spread": 1.0}, "perfect crystal": {"r²SCAN": 7.2, "PBEsol": 7.4, "RPBE": 7.8, "spread": 0.6}}, "at_400_C": {"easiest direction": {"r²SCAN": 6.4, "PBEsol": 6.0, "RPBE": 6.6, "spread": 0.6}, "perfect crystal": {"r²SCAN": 10.0, "PBEsol": 10.1, "RPBE": 10.3, "spread": 0.3}}}}, "structures": {"of": "the Si interstitial, at the boundary, relaxed in r²SCAN", "cell_A": [[9.3072, 3.9741, 0.0], [-2.8638, 7.9482, 0.0], [0.0, 0.0, 25.7905]], "boundary_at_z_A": 12.9, "symbols": "Mo Mo Mo Mo Mo Mo Mo Mo Mo Si Si Si Si Si Si Si Si Si Si Si Si Si Si Si Si Si Si Mo Mo Mo Mo Mo Mo Mo Mo Mo Mo Mo Mo Mo Mo Mo Mo Mo Mo Mo Mo Mo Mo Mo Mo Mo Mo Mo Mo Mo Mo Mo Mo Mo Mo Mo Mo Mo Mo Mo Mo Mo Mo Mo Mo Mo Si Si Si Si Si Si Si Si Si Si Si Si Si Si Si Si Si Si Si Si Si Si Si Si Si Si Si Si Si Si Si Si Si Si Si Si Si Si Si Si Si Si Si Si Si Si Si Si Si Si Si Si Si Si Si Si Si Si Si Si Si Si Si Si Si Si Si Si Si Si Si Si Si Si Si Si Si Si Si Si Si Si Si Si Si Si Si Si Si Si Si", "lowest_form_A": [[2.23, -1.09, 0.0], [6.46, -0.9, 1.56], [6.46, -0.9, 24.23], [4.38, 2.89, 0.0], [8.61, 3.08, 1.56], [8.61, 3.08, 24.23], [6.52, 6.86, 0.0], [10.75, 7.05, 1.56], [10.75, 7.05, 24.23], [2.42, 1.41, 0.0], [4.62, 0.12, 0.0], [4.27, -2.28, 1.23], [1.44, 0.48, 1.99], [1.44, 0.48, 23.8], [4.27, -2.28, 24.56], [4.56, 5.38, 0.0], [6.77, 4.1, 0.0], [6.42, 1.69, 1.23], [3.59, 4.45, 1.99], [3.59, 4.45, 23.8], [6.42, 1.69, 24.56], [6.71, 9.36, 0.0], [8.92, 8.07, 0.0], [8.56, 5.66, 1.23], [5.74, 8.43, 1.99], [5.74, 8.43, 23.8], [8.56, 5.66, 24.56], [3.57, -0.65, 2.94], [0.72, -0.4, 4.32], [5.01, -0.13, 5.73], [2.15, 0.13, 7.13], [6.43, 0.39, 8.54], [3.59, 0.66, 9.9], [0.63, 0.92, 11.27], [4.96, 1.03, 12.9], [0.63, 0.92, 14.52], [3.59, 0.66, 15.89], [6.43, 0.39, 17.25], [2.15, 0.13, 18.66], [5.01, -0.13, 20.06], [0.72, -0.4, 21.47], [3.57, -0.65, 22.86], [5.72, 3.32, 2.93], [2.86, 3.58, 4.32], [7.16, 3.85, 5.73], [4.29, 4.1, 7.12], [8.58, 4.36, 8.53], [5.73, 4.62, 9.92], [2.86, 4.84, 11.29], [7.08, 5.05, 12.9], [2.86, 4.84, 14.5], [5.73, 4.62, 15.87], [8.58, 4.37, 17.26], [4.29, 4.1, 18.67], [7.16, 3.85, 20.06], [2.86, 3.58, 21.47], [5.72, 3.32, 22.86], [7.86, 7.3, 2.94], [5.01, 7.55, 4.32], [9.3, 7.82, 5.73], [6.43, 8.08, 7.13], [10.74, 8.33, 8.52], [7.88, 8.61, 9.93], [4.97, 8.82, 11.3], [9.25, 9.1, 12.9], [4.97, 8.82, 14.48], [7.88, 8.61, 15.86], [10.74, 8.33, 17.27], [6.43, 8.08, 18.66], [9.3, 7.82, 20.06], [5.01, 7.55, 21.47], [7.86, 7.3, 22.85], [3.62, 1.92, 2.43], [5.7, 0.74, 3.41], [5.73, -1.79, 3.83], [2.86, 1.01, 4.8], [2.87, -1.52, 5.23], [5.01, -2.71, 6.18], [2.14, 2.7, 6.65], [4.3, 1.53, 7.56], [4.3, -1.02, 8.03], [1.41, 1.8, 9.0], [1.39, -0.77, 9.4], [2.69, -0.34, 11.83], [2.83, 2.3, 11.73], [4.89, -1.47, 12.9], [2.69, -0.34, 13.96], [2.83, 2.3, 14.06], [5.74, -0.5, 14.93], [3.61, -1.99, 15.44], [1.39, -0.77, 16.39], [1.41, 1.8, 16.79], [4.3, -1.02, 17.76], [4.3, 1.53, 18.23], [2.14, 2.7, 19.14], [5.01, -2.71, 19.61], [2.87, -1.52, 20.56], [2.86, 1.01, 20.99], [5.73, -1.79, 21.96], [5.7, 0.74, 22.38], [3.62, 1.92, 23.36], [5.76, 5.89, 2.43], [7.85, 4.71, 3.41], [7.88, 2.18, 3.83], [5.0, 4.99, 4.81], [5.02, 2.45, 5.22], [7.16, 1.27, 6.19], [4.3, 6.68, 6.65], [6.43, 5.5, 7.62], [6.44, 2.96, 8.04], [3.58, 5.75, 9.01], [3.6, 3.22, 9.45], [5.7, 2.05, 10.43], [7.84, 3.49, 10.88], [5.04, 6.24, 11.67], [6.88, 2.55, 12.89], [4.7, 3.82, 12.9], [5.04, 6.24, 14.12], [7.84, 3.49, 14.91], [5.7, 2.05, 15.36], [3.6, 3.22, 16.34], [3.58, 5.75, 16.78], [6.44, 2.96, 17.74], [6.43, 5.5, 18.17], [4.29, 6.68, 19.14], [7.16, 1.27, 19.6], [5.02, 2.45, 20.57], [5.0, 4.99, 20.98], [7.88, 2.18, 21.96], [7.85, 4.71, 22.38], [5.76, 5.89, 23.36], [7.91, 9.87, 2.43], [10.0, 8.69, 3.41], [10.03, 6.16, 3.83], [7.15, 8.96, 4.81], [7.16, 6.43, 5.24], [9.3, 5.24, 6.19], [6.44, 10.65, 6.66], [8.58, 9.46, 7.61], [8.58, 6.93, 8.05], [5.7, 9.73, 9.02], [5.74, 7.2, 9.46], [7.82, 6.04, 10.41], [10.01, 7.45, 10.87], [7.06, 10.22, 11.71], [9.02, 6.56, 12.9], [6.81, 7.8, 12.89], [7.06, 10.22, 14.08], [10.01, 7.45, 14.92], [7.81, 6.04, 15.38], [5.74, 7.2, 16.33], [5.7, 9.73, 16.77], [8.58, 6.93, 17.74], [8.58, 9.46, 18.18], [6.44, 10.66, 19.13], [9.3, 5.24, 19.6], [7.16, 6.43, 20.56], [7.15, 8.96, 20.98], [10.03, 6.16, 21.96], [9.99, 8.69, 22.38], [7.91, 9.87, 23.36], [3.61, -2.0, 10.35], [5.75, -0.5, 10.86]], "top_of_the_easiest_route_A": [[2.23, -1.09, 0.0], [6.46, -0.9, 1.56], [6.46, -0.9, 24.23], [4.38, 2.89, 0.0], [8.61, 3.08, 1.56], [8.61, 3.08, 24.23], [6.52, 6.86, 0.0], [10.75, 7.05, 1.56], [10.75, 7.05, 24.23], [2.42, 1.41, 0.0], [4.62, 0.12, 0.0], [4.27, -2.28, 1.23], [1.44, 0.48, 1.99], [1.44, 0.48, 23.8], [4.27, -2.28, 24.56], [4.56, 5.38, 0.0], [6.77, 4.1, 0.0], [6.42, 1.69, 1.23], [3.59, 4.45, 1.99], [3.59, 4.45, 23.8], [6.42, 1.69, 24.56], [6.71, 9.36, 0.0], [8.92, 8.07, 0.0], [8.56, 5.66, 1.23], [5.74, 8.43, 1.99], [5.74, 8.43, 23.8], [8.56, 5.66, 24.56], [3.56, -0.65, 2.93], [0.7, -0.38, 4.32], [4.99, -0.11, 5.73], [2.12, 0.15, 7.12], [6.4, 0.42, 8.54], [3.54, 0.68, 9.96], [0.66, 0.88, 11.28], [4.98, 1.08, 12.97], [0.72, 0.86, 14.48], [3.62, 0.63, 15.89], [6.49, 0.34, 17.28], [2.16, 0.11, 18.66], [5.03, -0.15, 20.06], [0.73, -0.4, 21.47], [3.58, -0.66, 22.85], [5.71, 3.33, 2.93], [2.85, 3.59, 4.32], [7.14, 3.86, 5.73], [4.27, 4.12, 7.14], [8.54, 4.39, 8.53], [5.7, 4.67, 9.93], [2.61, 4.88, 11.22], [7.17, 5.04, 12.94], [2.87, 4.85, 14.48], [5.78, 4.59, 15.88], [8.62, 4.34, 17.25], [4.32, 4.08, 18.66], [7.18, 3.83, 20.06], [2.88, 3.57, 21.47], [5.72, 3.32, 22.86], [7.86, 7.3, 2.93], [5.0, 7.56, 4.32], [9.28, 7.83, 5.72], [6.41, 8.1, 7.11], [10.69, 8.36, 8.49], [7.84, 8.62, 9.89], [4.96, 8.88, 11.28], [9.23, 9.02, 12.9], [5.04, 8.8, 14.51], [7.9, 8.56, 15.82], [10.76, 8.32, 17.24], [6.47, 8.06, 18.66], [9.33, 7.8, 20.05], [5.03, 7.54, 21.47], [7.87, 7.29, 22.85], [3.61, 1.92, 2.43], [5.69, 0.75, 3.41], [5.72, -1.78, 3.83], [2.84, 1.03, 4.81], [2.85, -1.51, 5.23], [4.98, -2.69, 6.19], [2.12, 2.72, 6.65], [4.25, 1.54, 7.62], [4.26, -0.99, 8.04], [1.39, 1.8, 9.01], [1.41, -0.73, 9.44], [3.46, -1.87, 10.38], [5.72, -0.48, 10.89], [2.79, 2.34, 11.67], [4.75, -1.4, 12.9], [2.56, -0.14, 12.76], [2.82, 2.2, 14.05], [5.74, -0.52, 14.91], [3.57, -1.94, 15.35], [1.49, -0.77, 16.33], [1.44, 1.76, 16.77], [4.32, -1.04, 17.74], [4.31, 1.49, 18.19], [2.16, 2.69, 19.13], [5.03, -2.73, 19.6], [2.88, -1.54, 20.56], [2.87, 1.0, 20.98], [5.74, -1.8, 21.96], [5.71, 0.73, 22.38], [3.62, 1.91, 23.36], [5.76, 5.9, 2.43], [7.84, 4.72, 3.41], [7.87, 2.19, 3.83], [4.99, 5.0, 4.81], [5.0, 2.46, 5.24], [7.13, 1.28, 6.19], [4.26, 6.7, 6.66], [6.42, 5.52, 7.56], [6.41, 2.98, 8.06], [3.5, 5.79, 9.02], [3.53, 3.25, 9.43], [5.66, 2.07, 10.48], [7.86, 3.5, 10.87], [5.61, 6.61, 11.7], [7.01, 2.51, 12.9], [4.92, 3.41, 13.96], [5.0, 6.24, 14.08], [7.94, 3.44, 14.94], [5.82, 1.93, 15.52], [3.58, 3.18, 16.38], [3.59, 5.74, 16.78], [6.48, 2.94, 17.78], [6.48, 5.48, 18.23], [4.32, 6.65, 19.15], [7.18, 1.24, 19.61], [5.03, 2.44, 20.56], [5.02, 4.97, 20.99], [7.89, 2.17, 21.96], [7.86, 4.71, 22.38], [5.77, 5.89, 23.37], [7.9, 9.87, 2.43], [9.99, 8.69, 3.41], [10.02, 6.17, 3.83], [7.14, 8.98, 4.8], [7.15, 6.44, 5.22], [9.28, 5.26, 6.18], [6.42, 10.67, 6.64], [8.55, 9.49, 7.6], [8.56, 6.95, 8.02], [5.68, 9.76, 9.01], [5.68, 7.24, 9.37], [7.87, 6.05, 10.37], [9.94, 7.47, 10.84], [7.16, 10.2, 11.67], [9.13, 6.51, 12.88], [7.04, 7.77, 13.35], [7.23, 10.25, 14.09], [10.06, 7.44, 14.91], [7.89, 6.0, 15.36], [5.77, 7.16, 16.36], [5.77, 9.7, 16.78], [8.62, 6.92, 17.74], [8.61, 9.45, 18.18], [6.47, 10.64, 19.14], [9.33, 5.22, 19.6], [7.19, 6.41, 20.57], [7.17, 8.95, 20.98], [10.04, 6.15, 21.96], [10.01, 8.68, 22.38], [7.92, 9.86, 23.36], [4.71, 4.5, 12.12]]}, "run_times": ["search for forms and paths on the learned potential PET-MAD (163 atoms): 2,674 s on 16 vCPUs (AMD EPYC).", "r²SCAN relaxations of forms, paths and saddles in the DFT code, 11 runs (82 to 163 atoms): 99 to 2,499 s each on 8 vCPUs (AMD EPYC, Intel Xeon).", "search for forms and paths on the learned potential PET-MAD, 5 runs (82 to 163 atoms): 2 to 678 s each on 8 vCPUs (AMD EPYC, Intel Xeon).", "r²SCAN single point, with a search for lower electronic states, in the DFT code, 8 runs (162 to 163 atoms): 27 to 30 s each on one H200.", "PBEsol stresses of the perfect crystal, for its lattice, in the DFT code (3 atoms): 20 s on 16 vCPUs (AMD EPYC).", "PBEsol single point, with a search for lower electronic states, in the DFT code, 3 runs (162 to 163 atoms): 14 s each on one H200.", "RPBE stresses of the perfect crystal, for its lattice, in the DFT code (3 atoms): 19 s on 16 vCPUs (AMD EPYC).", "RPBE single point, with a search for lower electronic states, in the DFT code, 3 runs (162 to 163 atoms): 15 to 22 s each on one H200.", "r²SCAN single point, with a search for lower electronic states, in the DFT code, 4 runs (81 to 82 atoms): 231 to 325 s each on 8 vCPUs (AMD EPYC).", "PBEsol single point, with a search for lower electronic states, in the DFT code, 4 runs (81 to 82 atoms): 78 to 138 s each on 8 vCPUs (AMD EPYC).", "RPBE single point, with a search for lower electronic states, in the DFT code, 4 runs (81 to 82 atoms): 99 to 140 s each on 8 vCPUs (AMD EPYC).", "r²SCAN relaxation (82 atoms): 74 s on 8 vCPUs (AMD EPYC).", "rev-vdW-DF2 stresses of the perfect crystal, for its lattice, in the DFT code (3 atoms): 36 s on 16 vCPUs (Intel Xeon).", "rev-vdW-DF2 single point, with a search for lower electronic states, in the DFT code, 2 runs (81 to 82 atoms): 112 to 113 s each on 8 vCPUs (AMD EPYC).", "r²SCAN relaxation (433 atoms): 16 s on one H100.", "r²SCAN single point, with a search for lower electronic states, in the DFT code, 2 runs (432 to 433 atoms): 57 to 69 s each on one H100.", "PBEsol single point, with a search for lower electronic states, in the DFT code, 2 runs (432 to 433 atoms): 20 to 35 s each on one H100.", "RPBE single point, with a search for lower electronic states, in the DFT code, 2 runs (432 to 433 atoms): 19 to 32 s each on one H100.", "rev-vdW-DF2 single point, with a search for lower electronic states, in the DFT code, 2 runs (432 to 433 atoms): 23 to 34 s each on one H100."]}